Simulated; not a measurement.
{"formula": "Ag4HgSi2S7", "space_group": "Cc", "property": "surface energy and band edges", "of": {"face": "(1 1 -1)", "terminations": ["S, with Ag at 0.25 Å beneath it as cut", "S, with Ag at 0.11 Å and AgHgS at 0.42 Å beneath it as cut"]}, "method": {"name": "r²SCAN on a slab", "program": "dft"}, "notes": ["The cut breaks 8.0 Ag–S (2.48 to 2.72 Å) and 1.8 Hg–S (2.54 to 2.58 Å) bonds per nm², for the two new faces together.", "The slab's two sides differ, so its energy and stress are their means, and any pair of numbers is in the order of the terminations.", "The slab is bare and stoichiometric. A learned potential (PET-OMat) chose its cut.", "The values leave out spin–orbit coupling.", "The remaining notes are on the crystal's structure and ground state.", "r²SCAN puts Cu's and Ag's filled d levels too high, so such a compound's gap is typically 0.6 to 1.1 eV too narrow, and can close."], "caution": "Some of these results are doubtful; see the notes after them.", "values": {"mean_surface_energy_J_per_m2": null, "ionisation_energy_eV": null, "electron_affinity_eV": null}, "structure": {"cell": {"a": 17.298, "b": 6.697, "c": 10.551, "beta": 92.41}, "sites": [["Ag", "4a", 0, 0.0954, 0], ["Ag", "4a", 0.0646, 0.2739, 0.3649], ["Ag", "4a", 0.2174, 0.3046, 0.0668], ["Ag", "4a", 0.2758, 0.1708, 0.4532], ["Hg", "4a", 0.4316, 0.1592, 0.1908], ["Si", "4a", 0.1395, 0.1824, 0.7101], ["Si", "4a", 0.3482, 0.3282, 0.7813], ["S", "4a", 0.0545, 0.3259, 0.8217], ["S", "4a", 0.1091, 0.1144, 0.1686], ["S", "4a", 0.1616, 0.3414, 0.5456], ["S", "4a", 0.2436, 0.1739, 0.8443], ["S", "4a", 0.316, 0.3674, 0.2509], ["S", "4a", 0.3888, 0.1913, 0.6142], ["S", "4a", 0.4277, 0.2799, 0.9348]], "relaxed_in": "r²SCAN", "starting_structure": "a guess, made by putting other elements into another crystal's structure, and relaxing or resizing it with learned potentials", "slab": {"atoms": 84, "thickness_A": 16.2, "surface_cell": {"a": 9.27, "b": 12.5, "gamma": 103.1}}}, "ground_state": {"method": "r²SCAN", "program": "dft", "energy_above_hull_meV_per_atom": 3, "magnetic_order": "none"}, "notes_on_the_results": {"notes": ["As cut, the slab has an electric field inside, from a polar cut or from charge that passes between its sides, and it wasn't relaxed. Another termination of this face needn't have one. Such a field tilts a slab's levels, and makes its energy depend on its thickness. So its figures are unreliable, and none is given as a value."], "on_the_method": {"known_error": "None applies, since it gives no value."}}, "run_times": {"this_property": ["The learned potential PET-OMat, first guess at the structure, which DFT may not use (28 atoms): 15 s on 4 vCPUs (AMD EPYC).", "The learned potential PET-OMat, screening and relaxations of candidate slabs, 8 runs: from 13 s (at most 128 atoms) to 14 min (at most 128 atoms, 16 faces) on 16 vCPUs (AMD EPYC), summing to 36 min.", "r²SCAN single point, 29 runs: from 13 s (56 atoms, 9 k-points) to 14 min (168 atoms, 27 k-points, cell with vacuum) on 16 vCPUs, summing to 1.7 h.", "r²SCAN single point, 3 runs (28 atoms): from 23 s (18 k-points) to 48 s (24 k-points) on 4 vCPUs (AMD EPYC), summing to 1.7 min.", "r²SCAN single point, 3 runs (252 atoms, cell with vacuum): from 4.1 min (3 k-points) to 15 min (12 k-points) on 32 vCPUs, summing to 33 min.", "r²SCAN relaxation in a fixed cell, 3 runs (cell with vacuum): from 3.7 min (84 atoms, 4 k-points, 13 steps) to 11 min (140 atoms, 9 k-points, 9 steps) on 16 vCPUs (AMD EPYC), summing to 21 min.", "r²SCAN single point with band energies, 2 runs: 14 s (28 atoms, 30 k-points, bands at 1 k-point) and 13 min (140 atoms, 20 k-points, bands at 14 k-points, cell with vacuum) on 16 vCPUs (AMD EPYC).", "r²SCAN single point with band energies (28 atoms, 15 k-points, bands at 1 k-point): 26 s on 4 vCPUs (AMD EPYC).", "HSE06 single point with band energies (28 atoms, 30 k-points, bands at 2 k-points): 74 s on 32 vCPUs (AMD EPYC).", "Together these used 65 vCPU-hours.", "These runs were for 11 cuts of its faces together."]}}